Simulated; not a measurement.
{"film": "amorphous In–Ga–Zn oxide (In:Ga:Zn = 1:2:1)", "defect": "a doubly ionised oxygen vacancy", "series": "Oxygen vacancies in whole cells of amorphous In–Ga–Zn oxides, from film to film", "method": "Plane-wave PAW DFT in our DFT code, at the one k-point (¼, ¼, ¼) and at the film's own fixed lattice. r²SCAN found the structures, with the middle of a smooth cutoff at 330 eV in the searches and then at 540 eV. HSE06, DD-PBE0 and HISS are single points at those structures, at 510 eV. DD-PBE0 has 1/ε∞ = 0.287 of exact exchange, by the film's calculated ε∞, and HISS is a double range-separated hybrid. An even number of electrons was relaxed without spin, and then tested for a lower magnetic state in r²SCAN, but not in the hybrids. \"HSE06, relaxed\" has each structure converged again in HSE06. The search alone was at the k-point (½, ½, ½). A site is named by the metals about its O in the perfect film. A vacancy's site is the O's place that is left over when all O are matched to those by the least movement. The vacancy was relaxed at every O, and again with each near O halfway into it. Further starts came from a learned potential, which relaxed nine hard shakes at every O, and annealed the 16 lowest sites for 16 ps at up to 900 K. The neutral vacancy was relaxed at every O and about the lowest ionised forms, with metals drawn together, but had no anneal of its own, which may raise the level. A neutral form counts only if it keeps its electrons, though one that gives them to the conduction band may lie lower. A minimum or a hop wasn't kept if its atoms that move over 0.5 Å (16 or more, for a neutral form) form a chain across the cell, and so join their own images. A glass can relax for good when it's disturbed. So at low or limiting minima the defect was undone and the film relaxed, and any gain of over 0.05 eV was added back there, and at each minimum that is nearer to that film than to the first. That test can miss a gain, so a low site may still owe some of its depth to one. It can also find a gain that a form hadn't taken, which puts that form too high. A vacancy's O was put back in its own place and in other holes, 24 of them for the lowest sites. Hops between those minima were then tried in rounds, the likeliest to carry the flow first, by nudged elastic bands, and each saddle was converged and relaxed down both sides. It gets the lesser of their gains, and lies no lower than either. A converged elastic band also joins its own ends, at its top, and a low one that failed to was run longer, with twice the images. A band can step over a narrow saddle or a gain, or pass through a minimum or a hop that spans the cell, and so may join its ends too low. A minimum's chain across the cell was counted from the first film. But once the search had ended, up to two refused minima of charge +2 were tested further, if they lay over 0.05 eV under the lowest and had no chain as counted from a film that had relaxed for good. Each was kept if it stayed that low after more tests for a gain, and also after allowing for its change against plain vacancies in a cell four times as large. A gain that those tests found was also added back at any kept minimum that is nearer to its film than to every earlier one. The long-range barrier is the top of the lowest way that was found from a site to its own periodic image, over the cell's lowest site, without the zero-point energy. The diffusivity D is that of one defect in equilibrium on the whole periodic network, as the mean of three axes. The search aims at the lowest way in any direction, so D is often that of one channel, which repeats from cell to cell. Rates are from harmonic transition-state theory with quantum modes and no thermal expansion, times Skodje and Truhlar's tunnelling factor for a parabolic barrier. A prefactor is one saddle's rate divided by exp(−barrier/kT), so it includes the zero-point energy, which the barrier leaves out. Every method's rate has r²SCAN's prefactor, in which any other mode within 15 cm⁻¹ of zero counts as 15. The modes are the whole cell's, at the search's settings. A site's share of the time includes its vibrations' free energy, and a rate from the lowest site counts only for that site's share. Only the sites and saddles that matter most were converged at 540 eV, and have their own hybrids and modes. The rest keep the search's energies, moved as those moved on average, though a hybrid can reorder them by a few tenths of an eV. A linear fit of ours, of the hybrids' energies to interatomic distances, then picked any further minima of charge +2 that a hybrid might put under the lowest, and up to three of those were converged too. One was passed over if it lay in another relaxed film, or if its own or a neighbour's undoing showed a gain in r²SCAN, or by that fit one of over half its depth in a hybrid. No value is the fit's. It also picked saddles to converge, where their assumed heights made a hybrid's way across seem too low or too high. A step's free energy is never taken as lower than that of either end. Where unconverged minima more than halved D in that way, the weightiest were converged too. A missed hop would make D too low, and a missed deeper site too high. A real film also has rarer and deeper sites than one cell, and other defects that trap, so fewer defects should move more slowly there. A formation energy has the Fermi level at the same method's conduction edge, with the atoms at rest, counts O from ½O₂ and H from ½H₂, and has Kumagai and Oba's correction for a charge's images, as the mean over the cell's converged structures at that charge. The level is the Fermi level at which the lowest forms that were found at the two charges tie, wherever they lie in the cell. It's counted from that edge, so one in the gap is negative. D is the vacancy's, as the net flow of O that it carries, and not a tracer's. D at the edge is for the Fermi level at the conduction edge, if the ionised vacancy freely becomes the cell's lowest neutral one, which is assumed not to move. That one's hops would raise it, and a lower neutral form would lower it. It leaves out the charge +1, and the change in vibrations between those two. In, Ga and Zn count as bonded to O within 2.65, 2.35 and 2.5 Å, and to H within 2.45, 2.2 and 2.25. A bond to O is broken or made if it passes that by 0.15 Å on both sides.", "film's_making": "The film is modelled by 8 cubic, periodic and stoichiometric cells of 171 atoms, with no surface and no hydrogen of their own. A learned potential cooled each from a melt, at 10 K/ps from 1,900 to 700 K, at no pressure. r²SCAN relaxed the cells to zero pressure, though a cube keeps a shear stress of about 1 GPa, and aged them: it put a vacancy (neutral, and +2) or a proton at each O, or a hydride beside each metal atom, relaxed, undid that and relaxed again, and kept any form that was over 0.04 eV lower with no O–O or metal–metal bond. A wider search can still find lower ones. A sputtered or ALD film isn't made so, and its structure may differ.", "known_errors": "An ionised vacancy's change fills much of so small a cell, so one cell's figures are rough. In six cells of different compositions, r²SCAN's search went on with more starts at every O, about 65% more hops and a longer anneal at 1,000 K. That found a lower way across in three, by 0.10 to 0.32 eV, and moved the barrier by 0.13 eV (root mean square; 9%) and D at 300 °C by 0.9 of a decade. In 12 cells the lowest site and the two weightiest saddles were converged again in a cell eight times as large, in r²SCAN at the lower cutoff and with no new search. The heights of 19 saddles moved by 0.27 eV (root mean square; 19% of the mean barrier), and by up to 0.8, while 5 didn't converge. None of those cells was of lowered density. A minimum that is nearer to several relaxed films than to the first takes the greatest of their gains, which may be too much. At the search's own sites every method takes r²SCAN's gain, which the lowest has in about a third of the cells. Some of a site's depth in a hybrid may be a gain of the film's that r²SCAN lacks. The remaining tests were of single hops in such films. At the full cutoff and with opposite finite differences, 12 hops' r²SCAN prefactors moved by 0.08 of a decade (root mean square; 20%), but the harmonic approximation itself wasn't tested. At the same structures, 31 r²SCAN barriers differed in VASP by 0.05 eV (root mean square; 6%). Against the RPA at the same structures, 36 barriers of defects with H were on average 12% lower in r²SCAN, and 7 to 8% in HSE06 and DD-PBE0, while HISS's scattered by 12%. For 24 of bare vacancies, the root mean square difference was 5% in HSE06 and DD-PBE0, 10% in r²SCAN and 14% in HISS.", "lab_check": "We found no measured barrier or rate that is known to be this defect's, so these values are unchecked. Models of films' anneals and transistors' drift that were built on like calculations have missed their tests against measurements.", "cell": {"name": "cell 8", "atoms": "In18 Ga36 Zn18 O99", "side_Å": 12.93, "film's_density_g/cm³": 5.66, "defects_per_cm³": "5e+20"}, "search": "736 relaxations and 675 tried hops gave 648 minima and 382 saddles that were kept. Of those, 11 sites and 12 tops were converged at 540 eV and kept, which in r²SCAN at 300 °C have 98% of the defect's time and 98% of the resistance. The main ones are given.", "lowest_sites": [{"site": "O 86 (InGa2Zn)", "film's_change": {"furthest_move": "O by 1.97 Å", "move_over_0.5_Å": "17 O, 6 Zn and 5 Ga", "bonds_broken": "1 In–O, 5 Ga–O and 6 Zn–O", "bonds_made": "2 In–O, 6 Ga–O and 6 Zn–O"}, "over_the_lowest_eV": {"r²SCAN": 0.0, "HSE06": 0.0, "DD-PBE0": 0.01, "HISS": 0.24, "HSE06, relaxed": 0.0}, "share_of_the_defect's_time_in_r²SCAN": {"100 °C": "94%", "400 °C": "75%"}, "notes": ["The site and the change that are given are counted from the first film, by which this form spans the cell. It lies nearer to a film that has itself relaxed, in which it's the vacancy of an O on InGa2Zn, 0.8 Å from that site, and moves one atom by over 0.5 Å. It was kept after the search had ended, so no hop from it or neutral form about it was tried, and the barrier and D take the search's way across, which wasn't sought in its own film.", "In r²SCAN at the search's settings it lies 0.07 eV (5% of the long-range barrier) under the lowest site that the search kept. Relaxed again in a cell four times as large, where its form may change, it falls by 0.05 eV (4%) against plain vacancies, which isn't included.", "Its own film has gained 0.98 eV in the search's r²SCAN, and at the higher cutoffs 0.97 eV in r²SCAN, 0.98 eV in HSE06, 0.95 eV in DD-PBE0 and 0.90 eV in HISS. Each method had its own gain added back, with HSE06's for relaxed HSE06. A further 0.04 eV was added in every method, for a lower film that its own or another minimum's test found. For D that gain is a free energy, with both films' vibrations, and is never under zero. The search's own sites lack those corrections, so their shares of the time don't quite compare, and for D at the edge the neutral form has the vibrations of the lowest of them."]}, {"site": "O 151 (InGa2Zn)", "film's_change": {"furthest_move": "O by 0.96 Å", "move_over_0.5_Å": "5 O, 1 In and 1 Zn", "bonds_broken": "1 In–O, 1 Ga–O and 3 Zn–O", "bonds_made": "2 In–O, 1 Ga–O and 2 Zn–O"}, "over_the_lowest_eV": {"r²SCAN": 0.09, "HSE06": 0.13, "DD-PBE0": 0.14, "HISS": 0.32, "HSE06, relaxed": 0.14}, "share_of_the_defect's_time_in_r²SCAN": {"100 °C": "3%", "400 °C": "9%"}, "notes": ["Here or in a minimum beside it the film itself has relaxed for good, for which 0.09 eV, from the search, was added to every method's energy."]}, {"site": "O 158 (Ga2Zn)", "film's_change": {"furthest_move": "Ga by 1.21 Å", "move_over_0.5_Å": "1 Ga, 8 O, 1 In and 2 Zn", "bonds_broken": "3 In–O and 3 Zn–O", "bonds_made": "2 In–O, 1 Ga–O and 3 Zn–O"}, "over_the_lowest_eV": {"r²SCAN": 0.1, "HSE06": 0.02, "DD-PBE0": 0.0, "HISS": 0.18, "HSE06, relaxed": 0.02}, "share_of_the_defect's_time_in_r²SCAN": {"100 °C": "0%", "400 °C": "1%"}, "notes": ["Here or in a minimum beside it the film itself has relaxed for good, for which 0.09 eV, from the search, was added to every method's energy."]}, {"site": "O 117 (InGa2Zn)", "film's_change": {"furthest_move": "Ga by 0.90 Å", "move_over_0.5_Å": "1 Ga, 1 In and 4 O", "bonds_broken": "2 In–O and 1 Ga–O", "bonds_made": "1 In–O and 1 Ga–O"}, "over_the_lowest_eV": {"r²SCAN": 0.28, "HSE06": 0.11, "DD-PBE0": 0.04, "HISS": 0.0, "HSE06, relaxed": 0.12}, "share_of_the_defect's_time_in_r²SCAN": {"100 °C": "0%", "400 °C": "0%"}, "notes": ["The fit picked this site."]}], "lowest_way_across_in_r²SCAN": {"steps": 19, "sites": "O 102 (InGa2), O 117 (InGa2Zn), O 124 (Ga2Zn), O 76 (In3Zn), O 103 (InGaZn), O 76 (In3Zn), O 123 (In2Zn2), O 158 (Ga2Zn), O 102 (InGa2)"}, "limiting_steps": [{"step": "O moves into the vacancy", "top": "a saddle", "sites": ["Ga2Zn", "InGa2"], "O_moves_Å": 2.32, "film's_change": {"furthest_move": "O by 2.32 Å", "move_over_0.5_Å": "5 O and 2 Ga", "bonds_broken": "1 In–O, 2 Ga–O and 3 Zn–O", "bonds_made": "1 In–O, 1 Ga–O and 1 Zn–O"}, "moving_O's_metals": "Ga at 1.82 Å (4 O), Ga at 1.84 Å (4 O)", "atoms_within_3.5_Å_of_the_moving_O_xyz": "O 0.00 0.00 0.00; Ga 0.02 1.77 -0.39; Ga -0.75 -1.39 -0.95; Zn -2.27 -0.44 1.12; O 1.04 2.20 1.11; In 2.17 -0.74 -1.47; O -0.06 -2.73 0.09; O 0.40 -1.44 -2.39; O -2.52 -1.18 -0.68; O -0.11 2.03 -2.16; O -1.41 2.98 0.06; Ga 2.12 1.34 2.37", "imaginary_wavenumber_cm⁻¹": 185, "over_the_lowest_site_eV": {"r²SCAN": 1.39, "HSE06": 1.32, "DD-PBE0": 1.31, "HISS": 1.46, "HSE06, relaxed": 1.32}, "prefactor_from_r²SCAN's_lowest_site_THz": {"100 °C": 0.55, "200 °C": 0.75, "300 °C": 0.89, "400 °C": 0.98}, "share_of_the_network's_resistance_in_r²SCAN": {"100 °C": "68%", "400 °C": "33%"}, "sets_the_barrier_in": ["r²SCAN"]}, {"step": "the film rearranges about the defect", "top": "a saddle", "sites": ["In3Ga"], "O_moves_Å": 0.89, "film's_change": {"furthest_move": "Ga by 1.00 Å", "move_over_0.5_Å": "1 Ga, 4 O, 2 In and 1 Zn", "bonds_broken": "2 In–O, 1 Ga–O and 1 Zn–O", "bonds_made": "3 In–O, 1 Ga–O and 1 Zn–O"}, "moving_O's_metals": "In at 2.05 Å (6 O), In at 2.17 Å (5 O), In at 2.25 Å (5 O)", "atoms_within_3.5_Å_of_the_moving_O_xyz": "O 0.00 0.00 0.00; In 1.76 -0.28 -1.02; In 0.09 -1.49 1.58; In -0.81 2.08 0.32; Ga -1.54 -0.45 -1.94; O -2.15 0.90 1.32; O -0.04 -1.19 -2.46; O 2.52 1.67 0.25; O 0.27 2.82 -1.27; O 1.31 -2.90 0.61; O -0.36 -0.33 3.22; O -3.03 -0.77 -0.97; O -1.73 -2.54 1.18", "imaginary_wavenumber_cm⁻¹": 96, "over_the_lowest_site_eV": {"r²SCAN": 1.57, "HSE06": 1.58, "DD-PBE0": 1.6, "HISS": 1.9, "HSE06, relaxed": 1.56}, "prefactor_from_r²SCAN's_lowest_site_THz": {"100 °C": 29.0, "200 °C": 32.0, "300 °C": 34.0, "400 °C": 35.0}, "share_of_the_network's_resistance_in_r²SCAN": {"100 °C": "5%", "400 °C": "20%"}}, {"step": "the film rearranges about the defect", "top": "a saddle", "sites": ["In3Ga"], "O_moves_Å": 0.73, "film's_change": {"furthest_move": "Ga by 0.94 Å", "move_over_0.5_Å": "1 Ga, 3 O and 1 In", "bonds_broken": "1 In–O and 1 Ga–O", "bonds_made": "2 In–O and 1 Ga–O"}, "moving_O's_metals": "In at 2.05 Å (5 O), In at 2.15 Å (4 O), In at 2.22 Å (5 O)", "atoms_within_3.5_Å_of_the_moving_O_xyz": "O 0.00 0.00 0.00; In 1.87 -0.22 -0.83; In -0.02 -1.51 1.53; In -0.85 2.04 0.25; Ga -1.85 -0.51 -2.11; O -2.26 1.10 1.39; O 2.46 1.74 0.26; O -0.71 -1.81 -2.36; O 0.19 2.85 -1.32; O 1.23 -2.89 0.60; O -0.45 -0.37 3.19; O -1.86 -2.53 1.11; O -3.21 -0.67 -0.92; O 2.04 -1.90 -2.03", "imaginary_wavenumber_cm⁻¹": 89, "over_the_lowest_site_eV": {"r²SCAN": 1.47, "HSE06": 1.38, "DD-PBE0": 1.37, "HISS": 1.56, "HSE06, relaxed": 1.39}, "prefactor_from_r²SCAN's_lowest_site_THz": {"100 °C": 3.8, "200 °C": 4.7, "300 °C": 5.4, "400 °C": 5.8}, "share_of_the_network's_resistance_in_r²SCAN": {"100 °C": "15%", "400 °C": "14%"}, "sets_the_barrier_in": ["HSE06", "DD-PBE0", "HISS", "HSE06, relaxed"]}], "long-range_barrier_eV": {"r²SCAN": 1.39, "HSE06": 1.38, "DD-PBE0": 1.37, "HISS": 1.56, "HSE06, relaxed": 1.39}, "its_range_across_methods": {"eV": 0.19}, "that_barrier_plus_the_lowest_site's_formation_energy_eV": {"r²SCAN": 3.77, "HSE06": 4.04, "DD-PBE0": 4.99, "HISS": 5.1, "HSE06, relaxed": 4.09}, "plainly_relaxed_vacancies_over_the_lowest_site_in_r²SCAN_eV": {"least": 0.14, "median": 1.58}, "level_(+2/0)_between_the_lowest_forms,_from_the_conduction_edge_eV": {"r²SCAN": 0.15, "HSE06": -0.08, "DD-PBE0": -0.52, "HISS": -0.39, "HSE06, relaxed": -0.1}, "diffusivity": {"100 °C": {"log10_of_D_in_cm²/s": {"r²SCAN": -20.8, "HSE06": -20.1, "DD-PBE0": -20.1, "HISS": -21.8, "HSE06, relaxed": -20.2}, "range_in_decades": 1.7, "log10_of_D_at_the_edge": {"r²SCAN": -20.8, "HSE06": -20.7, "DD-PBE0": -32.5, "HISS": -32.5, "HSE06, relaxed": -21.2}}, "200 °C": {"log10_of_D_in_cm²/s": {"r²SCAN": -16.7, "HSE06": -16.2, "DD-PBE0": -16.2, "HISS": -17.5, "HSE06, relaxed": -16.2}, "range_in_decades": 1.3, "log10_of_D_at_the_edge": {"r²SCAN": -16.7, "HSE06": -16.5, "DD-PBE0": -25.6, "HISS": -25.8, "HSE06, relaxed": -16.8}}, "300 °C": {"log10_of_D_in_cm²/s": {"HSE06": -13.6, "DD-PBE0": -13.6, "HISS": -14.7, "HSE06, relaxed": -13.6}, "range_in_decades": 1.1}, "400 °C": {"log10_of_D_in_cm²/s": {"r²SCAN": -12.1, "HSE06": -11.8, "DD-PBE0": -11.9, "HISS": -12.8, "HSE06, relaxed": -11.8}, "range_in_decades": 0.9, "log10_of_D_at_the_edge": {"r²SCAN": -12.1, "HSE06": -11.9, "DD-PBE0": -17.9, "HISS": -18.4, "HSE06, relaxed": -12.0}}}, "Arrhenius_fit_of_D": {"activation_energy_eV": {"r²SCAN": 1.45, "HSE06": 1.38, "DD-PBE0": 1.37, "HISS": 1.5, "HSE06, relaxed": 1.39}, "log10_of_D0_in_cm²/s": {"r²SCAN": -1.3, "HSE06": -1.5, "DD-PBE0": -1.6, "HISS": -1.5, "HSE06, relaxed": -1.4}}, "notes": ["In the search, the defect was undone at 79 minima of charge +2, and gains of up to 1.02 eV were added back at 167 of all 648. Without that, r²SCAN's barrier in the search would be 2.39 eV and not 1.37.", "Of the minima that the fit picked, 3 were converged and kept; 2 were passed over for a likely gain of the film's, which wasn't added back.", "At 1 of the converged sites and tops the run in relaxed HSE06 failed or moved away, so the HSE06 single point stands in, plus the others' mean change on relaxing."], "run_times": ["rough r²SCAN relaxations of a search, in our DFT code, 294 runs (171 atoms): 48 to 2,165 s each on 4 vCPUs (AMD EPYC, Intel Xeon).", "rough r²SCAN searches for saddles, from guesses or nudged elastic bands, with their descents, in our DFT code, 271 runs (170 atoms): 89 to 5,640 s each on 4 vCPUs (AMD EPYC, Intel Xeon).", "rough r²SCAN nudged elastic bands with twice the images, and their saddles and descents, in our DFT code, 4 runs (170 atoms): 528 to 2,570 s each on 8 vCPUs (AMD EPYC, Intel Xeon).", "rough r²SCAN relaxations of a search, in our DFT code, 109 runs (171 atoms): 37 to 1,123 s each on 8 vCPUs (AMD EPYC, Intel Xeon).", "rough r²SCAN relaxations in a cell four times as large, in our DFT code, 6 runs (683 to 684 atoms): 204 to 567 s each on 16 vCPUs (AMD EPYC, Intel Xeon).", "r²SCAN relaxation and single point, in our DFT code, 13 runs (170 to 171 atoms): 165 to 650 s each on 8 vCPUs (AMD EPYC, Intel Xeon).", "single points in HSE06, DD-PBE0, HISS, with the search for lower states, in our DFT code, 24 runs (170 to 171 atoms): 38 to 64 s each on one H100.", "HSE06 relaxation and single point, in our DFT code, 12 runs (170 atoms): 23 to 37 s each on one H100.", "the whole cell's rough r²SCAN force constants, by finite differences, in our DFT code, 24 runs (170 to 171 atoms): 127 to 170 s each on one H100.", "r²SCAN saddle search and single point, in our DFT code, 11 runs (170 atoms): 194 to 766 s each on 8 vCPUs (AMD EPYC, Intel Xeon).", "HSE06 saddle search and single point, in our DFT code, 11 runs (170 atoms): 27 to 72 s each on one H100.", "the molecule O₂ in each method, in our DFT code (2 atoms): 88 s on one H200."]}